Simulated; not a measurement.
{"property": "how strain changes a point defect's energies", "host": "silicon", "formula": "Si", "defect": "Bi on a site of Si paired with C on a site of Si", "symbol": "Bi_Si–C_Si", "method": "Plane-wave PAW DFT, in a supercell of 256 sites with one k-point away from Γ, Gaussian smearing of 0.01 eV and no symmetry, at 0 K and without vibrations, dispersion or spin–orbit coupling. Each charge starts from its own lowest site, structure and spin, which a search of many sites, rebonded shapes and random moves had found in r²SCAN and HSE06, without strain and with an older build. HSE06 relaxed the atoms to 0.005 eV/Å without strain, and to 0.01 at each strain of the series. DD-r²SCAN and r²SCAN each moved the atoms again, without strain. Each method has its own lattice and elastic constants, and its cutoff's middle is 390 eV in HSE06, 450 eV in DD-r²SCAN and 450 eV in r²SCAN. DD-r²SCAN is a dielectric-dependent global hybrid on r²SCAN, whose 8.5% of exact exchange is the inverse of r²SCAN's optical permittivity. G₀W₀ gives only the slope of the host's gap, on r²SCAN's orbitals and lattice and among 6×6×6 k-points, and warned that its gap or screening isn't converged. Each relaxed cell was searched for lower electronic states, with an open shell's net spin held. A strained one starts from the unstrained structure and magnetic order, so another form may come lower under strain. Dipoles come from the stress less the perfect supercell's, averaged over the defect's own symmetry. Charged formation energies have Kumagai and Oba's correction, with r²SCAN's static permittivity and its slope in the strain. Their dipoles take the band edge's own slope, in place of the program's estimated offset.", "known_error": "Against measurements, and as a share of their mean size, HSE06 missed the volumes of 12 dopants in Si, Ge, GaAs and diamond by 20% on average, the pressure shifts of 16 levels in Si, Ge, GaAs and InP by 19%, and the traceless dipoles of 6 defects in Si and diamond by 26%, with every clear sign right. Most of those levels' shifts are largely the band's own. No other host was checked, and so no oxide or nitride.", "definitions": "Strain and stress are positive in tension. The conventional cell's a lies along x and its b in the plane of x and y, and tensors are listed as xx, yy, zz, yz, xz and xy. The elastic dipole is minus the formation energy's slope in the strain, with the atoms' chemical potentials fixed. The relaxation volume is that energy's slope in the pressure, where 1 Å³ is 6.24 meV/GPa. It's the crystal's change of volume at a fixed number of sites. An atom's listed neighbours are only its nearest, and may leave out bonds that are over about a tenth longer. A charged defect's values depend on where its electrons go, and have the Fermi level tied to the valence band's top unless they name the conduction band. Where a strain splits either edge, dipoles and slopes take its mean, while the series takes the highest valence state and the lowest conduction one. Under biaxial strain the crystal is a film on the named plane with a free face, and under uniaxial stress a bar along the named direction with free sides, both by linear elasticity. Slopes are for the printed orientation under each equivalent plane or direction. The series takes at each sign the one that lowers the energy most, as if the defect could turn. Each charge is oriented and turned by itself, so the difference of two charges' printed slopes needn't be a level's.", "notes": [], "host_crystal": {"space_group": "Fd-3m", "a_b_c_Å": {"HSE06": [5.439, 5.439, 5.439], "DD-r²SCAN": [5.438, 5.438, 5.438], "r²SCAN": [5.444, 5.444, 5.444]}, "volume_per_atom_Å3": {"HSE06": 20.11, "DD-r²SCAN": 20.1, "r²SCAN": 20.17}, "bulk_modulus_GPa": {"HSE06": 98, "DD-r²SCAN": 99, "r²SCAN": 97}, "elastic_constants_in_HSE06_GPa": {"C11": 169, "C12": 63, "C44": 81}, "band_gap_eV": {"HSE06": 1.14, "DD-r²SCAN": 1.13, "r²SCAN": 0.77}, "gap_under_pressure_meV_per_GPa": {"HSE06": -17.8, "DD-r²SCAN": -17.0, "r²SCAN": -17.7, "G₀W₀": -15.4}, "dipole_to_add_per_unit_charge_for_the_conduction_band_in_HSE06_eV": [-1.7, -1.7, -1.7, 0.0, 0.0, 0.0]}, "states": [{"charge": 1, "net_spin_μB": 0, "structure_in_HSE06": {"point_group_within_0.04_Å": "3m", "in_words": "One C has 3 Si at 1.98 Å and 1 Bi at 2.36 Å, and lies 0.24 Å from a site of Si, which in the perfect crystal has 4 neighbours at a mean 2.35 Å. One Bi has 1 C at 2.36 Å and 3 Si at 2.66 Å, and lies 0.23 Å from a site of Si, which in the perfect crystal has 4 neighbours at a mean 2.35 Å. The host's other largest moves are Si by 0.31 Å, Si by 0.31 Å and Si by 0.31 Å.", "nearest_atoms_Å": ["Bi 0.68 0.68 -0.68", "C -0.68 -0.68 0.68", "Si 0.59 -1.76 1.76", "Si -1.76 0.59 1.76", "Si -1.76 -1.76 -0.59", "Si 2.29 2.29 0.70", "Si 2.29 -0.70 -2.29", "Si -0.70 2.29 -2.29"]}, "Bader_charges_and_volumes_in_HSE06": "C -2.15 e and 18.3 Å³; Bi +0.13 e and 29.5 Å³", "elastic_dipole_eV": {"HSE06": [-4.8, -4.8, -4.8, -0.9, -0.9, 0.9], "DD-r²SCAN": [-4.5, -4.5, -4.5, -0.9, -0.9, 0.9], "r²SCAN": [-4.1, -4.1, -4.1, -0.9, -0.9, 0.9]}, "relaxation_volume_Å3": {"HSE06": -7.9, "DD-r²SCAN": -7.3, "r²SCAN": -6.9}, "relaxation_volume_with_the_Fermi_level_at_the_conduction_band_Å3": {"HSE06": -10.7, "DD-r²SCAN": -10.0, "r²SCAN": -9.7}, "slopes_of_the_formation_energy": {"meV_per_%_of_biaxial_strain": {"(0 0 1), (0 1 0), (1 0 0)": {"HSE06": 61, "DD-r²SCAN": 57, "r²SCAN": 53}}, "meV_per_%_of_strain_under_uniaxial_stress": {"[1 1 0], [1 0 -1], [0 1 -1]": {"HSE06": 19, "DD-r²SCAN": 17, "r²SCAN": 15}, "[1 -1 0], [0 1 1], [1 0 1]": {"HSE06": 38, "DD-r²SCAN": 36, "r²SCAN": 35}}}}, {"charge": 0, "net_spin_μB": 1, "structure_in_HSE06": {"point_group_within_0.04_Å": "3m", "in_words": "One C has 3 Si at 1.93 Å, and lies 0.52 Å from a site of Si, which in the perfect crystal has 4 neighbours at a mean 2.35 Å. One Bi has 1 C at 2.61 Å and 3 Si at 2.65 Å, and lies 0.26 Å from a site of Si, which in the perfect crystal has 4 neighbours at a mean 2.35 Å. The host's other largest moves are Si by 0.32 Å, Si by 0.32 Å and Si by 0.32 Å. The largest moments, in μB, are 0.28 on C and 0.11 on Bi.", "nearest_atoms_Å": ["C 0.75 0.75 0.75", "Bi -0.75 -0.75 -0.75", "Si 1.71 -0.62 1.71", "Si -0.62 1.71 1.71", "Si 1.71 1.71 -0.62", "Si -2.39 -2.39 0.55", "Si -2.39 0.55 -2.39", "Si 0.55 -2.39 -2.39"]}, "Bader_charges_and_volumes_in_HSE06": "C -2.27 e and 18.7 Å³; Bi +0.11 e and 29.9 Å³", "elastic_dipole_eV": {"HSE06": [-4.0, -4.0, -4.0, 3.9, 3.9, 3.9], "DD-r²SCAN": [-3.7, -3.7, -3.7, 4.0, 4.0, 4.0], "r²SCAN": [-3.6, -3.6, -3.6, 3.8, 3.8, 3.8]}, "relaxation_volume_Å3": {"HSE06": -6.6, "DD-r²SCAN": -5.9, "r²SCAN": -5.9}, "slopes_of_the_formation_energy": {"meV_per_%_of_biaxial_strain": {"(0 0 1), (0 1 0), (1 0 0)": {"HSE06": 51, "DD-r²SCAN": 46, "r²SCAN": 45}}, "meV_per_%_of_strain_under_uniaxial_stress": {"[1 1 0], [0 1 1], [1 0 1]": {"HSE06": -18, "DD-r²SCAN": -21, "r²SCAN": -19}, "[1 -1 0], [1 0 -1], [0 1 -1]": {"HSE06": 65, "DD-r²SCAN": 64, "r²SCAN": 62}}}}, {"charge": -1, "net_spin_μB": 0, "structure_in_HSE06": {"point_group_within_0.04_Å": "3m", "in_words": "One C has 3 Si at 1.88 Å, and lies 0.76 Å from a site of Si, which in the perfect crystal has 4 neighbours at a mean 2.35 Å. One Bi has 3 Si at 2.65 Å and 1 C at 2.84 Å, and lies 0.27 Å from a site of Si, which in the perfect crystal has 4 neighbours at a mean 2.35 Å. The host's other largest moves are Si by 0.36 Å, Si by 0.36 Å and Si by 0.36 Å.", "nearest_atoms_Å": ["C 0.82 0.82 0.82", "Bi -0.82 -0.82 -0.82", "Si 1.65 -0.64 1.65", "Si -0.64 1.65 1.65", "Si 1.65 1.65 -0.64", "Si -2.47 -2.47 0.43", "Si -2.47 0.43 -2.47", "Si 0.43 -2.47 -2.47"]}, "Bader_charges_and_volumes_in_HSE06": "C -2.48 e and 19.1 Å³; Bi +0.11 e and 30.1 Å³", "elastic_dipole_eV": {"HSE06": [-4.2, -4.2, -4.2, 6.0, 6.0, 6.0], "DD-r²SCAN": [-3.9, -3.9, -3.9, 6.0, 6.0, 6.0], "r²SCAN": [-3.9, -3.9, -3.9, 5.8, 5.8, 5.8]}, "relaxation_volume_Å3": {"HSE06": -6.8, "DD-r²SCAN": -6.3, "r²SCAN": -6.4}, "relaxation_volume_with_the_Fermi_level_at_the_conduction_band_Å3": {"HSE06": -3.9, "DD-r²SCAN": -3.6, "r²SCAN": -3.6}, "slopes_of_the_formation_energy": {"meV_per_%_of_biaxial_strain": {"(0 0 1), (0 1 0), (1 0 0)": {"HSE06": 52, "DD-r²SCAN": 49, "r²SCAN": 49}}, "meV_per_%_of_strain_under_uniaxial_stress": {"[1 1 0], [0 1 1], [1 0 1]": {"HSE06": -39, "DD-r²SCAN": -41, "r²SCAN": -38}, "[1 -1 0], [1 0 -1], [0 1 -1]": {"HSE06": 88, "DD-r²SCAN": 87, "r²SCAN": 85}}}}], "levels": [{"transition": "(+1/0)", "above_the_valence_band_eV": {"HSE06": 0.77, "DD-r²SCAN": 0.66, "r²SCAN": 0.44}, "growth_of_its_distance_from_the_valence_band_meV_per_GPa": {"HSE06": 8, "DD-r²SCAN": 8, "r²SCAN": 6}, "growth_of_its_distance_from_the_conduction_band_meV_per_GPa": {"HSE06": -26, "DD-r²SCAN": -25, "r²SCAN": -23}}, {"transition": "(0/-1)", "above_the_valence_band_eV": {"HSE06": 1.0, "DD-r²SCAN": 0.96, "r²SCAN": 0.72}, "growth_of_its_distance_from_the_valence_band_meV_per_GPa": {"HSE06": -1, "DD-r²SCAN": -2, "r²SCAN": -3}, "growth_of_its_distance_from_the_conduction_band_meV_per_GPa": {"HSE06": -16, "DD-r²SCAN": -15, "r²SCAN": -15}}], "agreement_of_the_methods": "Each of the defect's volumes and slopes has 3 methods. Of the 17 that aren't close to zero, they agree on every sign, and their range is a median 10% of the largest size. They agree on the order of the charges' volumes.", "series_in_HSE06": {"hydrostatic_pressure": {"volume_change_%": [-1.5, 0.0, 1.5], "pressure_GPa": [1.52, 0.0, -1.42], "band_gap_eV": [1.109, 1.136, 1.162], "charge_+1": {"change_in_formation_energy_meV": [-74, 0, 70], "the_same_at_the_conduction_band_meV": [-101, 0, 96], "mean_distance_from_C_to_its_3_nearest_Si_Å": [1.972, 1.983, 1.995], "mean_distance_from_Bi_to_its_1_nearest_C_Å": [2.35, 2.364, 2.376]}, "charge_0": {"change_in_formation_energy_meV": [-63, 0, 58], "mean_distance_from_C_to_its_3_nearest_Si_Å": [1.92, 1.927, 1.935], "mean_distance_from_Bi_to_its_1_nearest_C_Å": [2.58, 2.609, 2.638]}, "charge_-1": {"change_in_formation_energy_meV": [-66, 0, 59], "mean_distance_from_C_to_its_3_nearest_Si_Å": [1.87, 1.876, 1.882], "mean_distance_from_Bi_to_its_3_nearest_Si_Å": [2.636, 2.647, 2.657]}, "(+1/0)_above_the_valence_band_eV": [0.779, 0.769, 0.756], "(0/-1)_above_the_valence_band_eV": [0.996, 0.999, 1.001]}, "biaxial_strain_on_(0 0 1)_unless_another_is_named": {"strain_%": [-2.0, -1.0, 0.0, 1.0, 2.0], "stress_GPa": [-3.92, -1.9, 0.0, 1.8, 3.49], "volume_change_per_unit_strain": 1.26, "band_gap_eV": [0.89, 1.015, 1.136, 0.965, 0.799], "rise_of_the_valence_top_beyond_its_mean_slope_meV": [97, 46, 0, 86, 169], "what_spin–orbit_coupling_would_add_to_that_rise_meV": [0, 0, 0, -14, -16], "charge_+1": {"change_in_formation_energy_meV": [-37, -18, 0, 143, 278], "the_same_at_the_conduction_band_meV": [-283, -139, 0, -28, -60], "mean_distance_from_C_to_its_3_nearest_Si_Å": [1.965, 1.974, 1.983, 1.992, 2.001], "mean_distance_from_Bi_to_its_1_nearest_C_Å": [2.341, 2.352, 2.364, 2.375, 2.386]}, "charge_0": {"change_in_formation_energy_meV": [-130, -58, 0, 44, 75], "mean_distance_from_C_to_its_3_nearest_Si_Å": [1.915, 1.921, 1.927, 1.934, 1.941], "mean_distance_from_Bi_to_its_1_nearest_C_Å": [2.554, 2.582, 2.609, 2.63, 2.652]}, "charge_-1": {"change_in_formation_energy_meV": [-248, -110, 0, -44, -108], "mean_distance_from_C_to_its_3_nearest_Si_Å": [1.867, 1.871, 1.876, 1.882, 1.888], "mean_distance_from_Bi_to_its_3_nearest_Si_Å": [2.631, 2.638, 2.647, 2.655, 2.664]}, "(+1/0)_above_the_valence_band_eV": [0.676, 0.729, 0.769, 0.669, 0.566], "(0/-1)_above_the_valence_band_eV": [0.882, 0.947, 0.999, 0.911, 0.817], "notes": ["At +2%, (0/-1) lies in the conduction band, so the charge -1 isn't stable in the gap there, though the supercell holds it."]}, "uniaxial_stress_along_[1 1 0]_unless_another_is_named": {"strain_%": [-1.0, 0.0, 1.0], "stress_GPa": [-1.76, 0.0, 1.7], "volume_change_per_unit_strain": 0.59, "band_gap_eV": [1.027, 1.136, 1.048], "rise_of_the_valence_top_beyond_its_mean_slope_meV": [74, 0, 40], "what_spin–orbit_coupling_would_add_to_that_rise_meV": [-13, 0, -5], "charge_+1": {"direction": ["[1 -1 0]", null, "[1 1 0]"], "change_in_formation_energy_meV": [35, 0, 57], "the_same_at_the_conduction_band_meV": [-74, 0, -31], "mean_distance_from_C_to_its_3_nearest_Si_Å": [1.978, 1.983, 1.986], "mean_distance_from_Bi_to_its_1_nearest_C_Å": [2.363, 2.364, 2.374]}, "charge_0": {"direction": ["[1 -1 0]", null, "[1 1 0]"], "change_in_formation_energy_meV": [-67, 0, -23], "mean_distance_from_C_to_its_3_nearest_Si_Å": [1.922, 1.927, 1.928], "mean_distance_from_Bi_to_its_1_nearest_C_Å": [2.609, 2.609, 2.633]}, "charge_-1": {"direction": ["[1 -1 0]", null, "[1 1 0]"], "change_in_formation_energy_meV": [-165, 0, -88], "mean_distance_from_C_to_its_3_nearest_Si_Å": [1.872, 1.876, 1.877], "mean_distance_from_Bi_to_its_3_nearest_Si_Å": [2.641, 2.647, 2.649]}, "(+1/0)_above_the_valence_band_eV": [0.667, 0.769, 0.689], "(0/-1)_above_the_valence_band_eV": [0.901, 0.999, 0.935]}}, "run_times": ["HSE06 relaxation and search for lower states of the perfect supercell, in the DFT code (256 atoms): 30 s on one H200.", "HSE06 relaxation and search for lower states, in the DFT code, 3 runs (256 atoms): 38 to 43 s each on one H100.", "HSE06 relaxations and searches for lower states under strain of the perfect supercell, in the DFT code, 2 runs (256 atoms): 59 to 105 s each on one H100.", "HSE06 relaxations and searches for lower states under strain of the perfect supercell, in the DFT code, 2 runs (256 atoms): 61 to 65 s each on one H200.", "HSE06 relaxations and searches for lower states under strain, in the DFT code, 3 runs (256 atoms): 269 to 304 s each on one H100.", "DD-r²SCAN relaxation and search for lower states of the perfect supercell, in the DFT code (256 atoms): 47 s on one H200.", "DD-r²SCAN relaxation and search for lower states, in the DFT code, 3 runs (256 atoms): 50 to 55 s each on one H100.", "r²SCAN relaxation and search for lower states of the perfect supercell, in the DFT code (256 atoms): 158 s on 16 vCPUs (AMD EPYC).", "r²SCAN relaxation and search for lower states, in the DFT code, 3 runs (256 atoms): 359 to 523 s each on 16 vCPUs (Intel Xeon)."]}